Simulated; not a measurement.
{"property": "nucleation of a metal on a surface: a small cluster, flat against heaped", "metal": "Nb", "atoms": 2, "substrate": "monolayer 1T-HfS₂", "series": ["Nb clusters on monolayer 1T-HfS₂, by the number of atoms", "Clusters of 2 atoms on monolayer 1T-HfS₂, by the metal", "Clusters of 2 Nb atoms, by the substrate"], "slab": "It's one free-standing layer. Its cell has 48 atoms.", "method": "Plane-wave PAW DFT, with a dipole correction, a 2×2 k-mesh and 0.03 eV of Gaussian smearing, from which the energies are extrapolated to none. r²SCAN+rVV10 (cutoff 450 eV) chose the structures. PBEsol (420 eV) and rev-vdW-DF2 (420 eV) relaxed those again wherever they give a value, with no wider search. Each of these has its own lattice constant. HSE06+D3(BJ) (420 eV) gives single points on r²SCAN+rVV10's structures. In the DFT code each final energy had a search for lower electronic states with collinear spins, which doesn't try every magnetic order. There is no spin–orbit, zero-point or thermal term, and no vibrations were calculated. The free atom is in each method's lowest state, which needn't be the real atom's.", "search": "The learned potentials PET-MAD-S v1.6.0 and PET-OMat-S v1.0.0 (with D3) and a third one relaxed 350 random, grown and altered starts, and any that split or came within 4.3 Å of its periodic image was dropped. r²SCAN+rVV10 at 450 eV on a 1×1 k-mesh shifted off Γ began to relax 14 of their low structures, and went on with 7, of which 3 had the full settings. A potential also chose some of the relaxations' steps, but every structure here ends on DFT's own forces (at most 0.06 eV/Å, or 0.08 in the other relaxed methods).", "definitions": "A cluster is heaped if an atom sits on top of others, or stands over 1.2 Å above one and clearly further from the slab, so an upright one counts. Any other is called flat, and can be tilted, puckered or even three-dimensional. Either may be a saddle. One under which a bond of the slab has parted counts apart, as reacted. Reactions, alloying and defects weren't searched for. But for their difference, the energies are of the lower of flat and heaped, and a positive binding is a gain.", "known_errors": "This method missed our own marks against measurements. In r²SCAN+rVV10, dimers' binding on metals had a median error of 47% (0.09 eV; always guessing the measured median gives 34%), too strong in 6 of 14, with the right sign in 10 of 11 changes over 0.1 eV. Lone atoms' binding, nearly all on metals, had a median error of 26% (0.53 eV; always guessing the measured median gives 15%), too strong in 21 of 26, with the right sign in 48 of 62 changes over 0.1 eV. Whether the flat cluster of six is the lower gave the observed wetting in 50 of 59 pairs, and wrongly said 'wets' in 9 and 'does not wet' in 0, while guessing that metals alone are wetted gets 50. No nitride, silica or passivated face was among these. A search of twice the effort from another seed, on 25 random pairs of this sort, ended over 0.1 eV lower for 8 of 129 structures and as much higher for 1 (by at most 1.2 eV, or 11% of that one's binding against free atoms). It found 6 forms that the first hadn't, and missed 3. With a denser mesh (and a metal one layer thicker) or a wider sheet, the binding per atom of 12 clusters of four against free atoms moved by at most 0.09 eV (2%). Heaped less flat moved by at most 0.11 eV (10% of its mean size), but for one case whose new search missed the lowest heap, by 2.0 eV.", "doubts": ["Some of these results are doubtful; see the notes after them."], "energies_eV": {"heaped less flat, for the whole cluster (positive if flat is lower)": {"r²SCAN+rVV10": 2.35, "PBEsol": 2.99, "rev-vdW-DF2": 2.45, "HSE06+D3(BJ)": 2.65}, "binding per atom, against lone adatoms": {"r²SCAN+rVV10": -0.01, "PBEsol": -0.07, "rev-vdW-DF2": -0.04, "HSE06+D3(BJ)": -0.04}, "binding of the last atom, against a lone adatom": {"r²SCAN+rVV10": -0.02, "PBEsol": -0.13, "rev-vdW-DF2": -0.08, "HSE06+D3(BJ)": -0.09}, "energy per atom over the bulk metal": {"r²SCAN+rVV10": 2.31, "PBEsol": 1.98, "rev-vdW-DF2": 2.16}, "binding per atom, against free atoms": {"r²SCAN+rVV10": 4.45, "PBEsol": 5.72, "rev-vdW-DF2": 5.18, "HSE06+D3(BJ)": 4.63}}, "agreement_on_the_sign": {"heaped less flat, for the whole cluster (positive if flat is lower)": "all 4 methods agree", "binding per atom, against lone adatoms": "too close to tell, as a value is within 0.04 eV of zero"}, "structures_in_r²SCAN+rVV10": {"surface_cell_ang": [[14.53, 0.0], [7.27, 12.59]], "flat": {"shape": "a line", "raised_atoms": 0, "distances_between_neighbours_ang": [3.05], "each_atom's_nearest_in_the_slab_ang": ["S 2.36, S 2.36, S 2.48", "S 2.34, S 2.38, S 2.51"], "heights_over_the_clean_slab's_highest_atom_but_H_ang": [0.94, 0.94], "largest_move_of_a_slab_atom_but_H_ang": 0.42, "bader_charge_e": 1.78, "atoms'_Hirshfeld_moments_muB": [0.4, 1.0], "moment_of_the_cell_muB": 2.0, "highest_filled_and_lowest_empty_level_on_the_mesh_from_the_vacuum_eV": [-4.7, -4.42], "binding_within_the_cluster_lifted_off_and_frozen_eV": 1.4, "binding_of_that_frozen_cluster_to_the_slab_eV": 7.49, "distance_to_its_periodic_image_ang": 11.5, "atoms_from_its_middle_ang": ["Nb 0.79 1.31 0.00", "Nb -0.79 -1.31 0.00"], "nearest_slab_atoms_ang": ["S -1.33 0.79 -0.90", "S 2.80 0.40 -0.83", "S 0.97 -2.67 -0.84", "S 0.73 3.64 -0.83", "S -2.80 -2.56 -0.82", "Hf 0.71 -0.46 -2.29", "Hf 2.56 2.53 -2.28", "Hf -0.96 -3.60 -2.32", "Hf -2.78 -0.52 -2.48"]}, "heaped": {"shape": "a line", "raised_atoms": 1, "distances_between_neighbours_ang": [2.12], "each_atom's_nearest_in_the_slab_ang": ["S 4.06", "S 2.53, S 2.53, S 2.53, Hf 2.90"], "heights_over_the_clean_slab's_highest_atom_but_H_ang": [3.46, 1.34], "largest_move_of_a_slab_atom_but_H_ang": 0.12, "bader_charge_e": 0.98, "atoms'_Hirshfeld_moments_muB": [2.5, 0.5], "moment_of_the_cell_muB": 3.0, "work_function_eV": 4.27, "binding_within_the_cluster_lifted_off_and_frozen_eV": 3.56, "binding_of_that_frozen_cluster_to_the_slab_eV": 2.99, "distance_to_its_periodic_image_ang": 14.5, "atoms_from_its_middle_ang": ["Nb -0.01 0.00 1.06", "Nb 0.01 0.00 -1.06"], "nearest_slab_atoms_ang": ["S 1.87 1.07 -2.39", "S -1.86 1.07 -2.39", "S 0.00 -2.15 -2.39", "Hf 0.00 0.00 -3.96"]}}, "states_in_HSE06+D3(BJ)": {"flat": {"moment_of_the_cell_muB": 2.0, "highest_filled_and_lowest_empty_level_on_the_mesh_from_the_vacuum_eV": [-4.83, -4.21]}, "heaped": {"moment_of_the_cell_muB": 3.0, "work_function_eV": 4.15}, "clean slab": {"band_edges_from_the_vacuum_on_a_3x3_mesh_through_Gamma_eV": [-7.02, -4.89]}, "D3's_part_of_heaped_less_flat_which_can_jump_with_coordination_eV": 0.33}, "lone_adatom": {"binding_against_the_free_atom_eV": {"r²SCAN+rVV10": 4.46, "PBEsol": 5.79, "rev-vdW-DF2": 5.22, "HSE06+D3(BJ)": 4.68}, "in_r²SCAN+rVV10": {"each_atom's_nearest_in_the_slab_ang": ["S 2.37, S 2.37, S 2.37"], "heights_over_the_clean_slab's_highest_atom_but_H_ang": [0.88], "largest_move_of_a_slab_atom_but_H_ang": 0.2, "bader_charge_e": 1.05, "atoms'_Hirshfeld_moments_muB": [0.6], "moment_of_the_cell_muB": 1.0, "highest_filled_and_lowest_empty_level_on_the_mesh_from_the_vacuum_eV": [-5.15, -4.93]}}, "free_atom's_unpaired_electrons": {"r²SCAN+rVV10": 5.0, "PBEsol": 5.0, "rev-vdW-DF2": 5.0, "HSE06+D3(BJ)": 5.0}, "bulk_metal_cohesive_energy_eV": {"r²SCAN+rVV10": 6.76, "PBEsol": 7.7, "rev-vdW-DF2": 7.34}, "clean_slab_in_r²SCAN+rVV10": {"band_edges_from_the_vacuum_on_a_3x3_mesh_through_Gamma_eV": [-6.71, -5.08]}, "notes_on_the_results": {"doubts": ["The program questioned the state or energy of the heaped cluster in HSE06+D3(BJ) (excitonic_instability), the free atom in PBEsol (fractionally_occupied_shell) and the free atom in rev-vdW-DF2 (fractionally_occupied_shell)."]}, "run_times": ["relaxations with a learned potential, and not DFT, 6 runs (49 to 50 atoms): 1 to 13 s each on one shared H100.", "search for a cluster's structures on the learned potential PET-MAD-S v1.6.0, 2 runs (49 to 50 atoms): 58 to 151 s each on 8 vCPUs (AMD EPYC, Intel Xeon).", "search for a cluster's structures on the learned potential PET-OMat-S v1.0.0, 2 runs (49 to 50 atoms): 65 to 134 s each on 8 vCPUs (Intel Xeon).", "r²SCAN+rVV10 points of a first look at a cluster, in the DFT code, 9 runs (49 to 50 atoms): 13 to 19 s each on one H100.", "r²SCAN+rVV10 points of a first look at a cluster (first steps chosen on PET-MAD-S v1.6.0, corrected to them), in the DFT code, 6 runs (49 to 50 atoms): 20 to 25 s each on one H100.", "r²SCAN+rVV10 points of a first look at a cluster (first steps chosen on PET-OMat-S v1.0.0, corrected to them), in the DFT code, 5 runs (49 to 50 atoms): 19 to 42 s each on one H100.", "r²SCAN+rVV10 points that relax a cluster (first steps chosen on PET-MAD-S v1.6.0, corrected to them), in the DFT code, 3 runs (50 atoms): 18 to 60 s each on one H100.", "r²SCAN+rVV10 points that relax a cluster, in the DFT code, 3 runs (50 atoms): 17 to 65 s each on one H100.", "r²SCAN+rVV10 points that relax a cluster (first steps chosen on PET-OMat-S v1.0.0, corrected to them), in the DFT code, 2 runs (49 to 50 atoms): 17 to 21 s each on one H100.", "r²SCAN+rVV10 points that relax a cluster, with the search for lower states (first steps chosen on PET-MAD-S v1.6.0, corrected to them), in the DFT code, 2 runs (50 atoms): 35 s each on one H100.", "r²SCAN+rVV10 points that relax a cluster, with the search for lower states (first steps chosen on PET-OMat-S v1.0.0, corrected to them), in the DFT code, 2 runs (49 to 50 atoms): 35 to 51 s each on one H100.", "PBEsol points that relax a cluster, with the search for lower states (first steps chosen on PET-MAD-S v1.6.0, corrected to them), in the DFT code, 2 runs (50 atoms): 24 to 25 s each on one H100.", "rev-vdW-DF2 points that relax a cluster, with the search for lower states (first steps chosen on PET-MAD-S v1.6.0, corrected to them), in the DFT code, 2 runs (50 atoms): 27 to 35 s each on one H100.", "HSE06+D3(BJ) single point of a cluster on its slab, with the search for lower states, in the DFT code, 3 runs (49 to 50 atoms): 57 to 110 s each on one H100.", "r²SCAN+rVV10 single points of a cluster lifted off its slab, with the search for lower states, in the DFT code, 2 runs (2 atoms): 13 to 24 s each on one H100.", "r²SCAN+rVV10 scan of a sheet's lattice constant in the DFT code (3 atoms): 15 s on 8 vCPUs (AMD EPYC).", "r²SCAN+rVV10 relaxation of a clean slab (48 atoms): 117 s on 16 vCPUs (AMD EPYC).", "test of whether clusters break a slab's bonds, on the learned potential PET-MAD-S v1.6.0 (52 atoms): 134 s on 4 vCPUs (AMD EPYC).", "test of whether clusters break a slab's bonds, on the learned potential PET-OMat-S v1.0.0 (52 atoms): 74 s on 4 vCPUs (AMD EPYC).", "drawing of a cluster's random starts, 14 runs (49 to 54 atoms): 2 to 4 s each on 4 vCPUs (AMD EPYC, Intel Xeon).", "PBEsol scan of a sheet's lattice constant in the DFT code (3 atoms): 12 s on 8 vCPUs (AMD EPYC).", "PBEsol relaxation of a clean slab, 2 runs (48 atoms): 10 to 64 s each on 16 vCPUs (AMD EPYC).", "PBEsol points that relax a cluster, with the search for lower states (first steps chosen on PET-OMat-S v1.0.0, corrected to them), in the DFT code (49 atoms): 23 s on one H100.", "rev-vdW-DF2 scan of a sheet's lattice constant in the DFT code (3 atoms): 22 s on 8 vCPUs (AMD EPYC).", "rev-vdW-DF2 relaxation of a clean slab, 2 runs (48 atoms): 16 to 144 s each on 16 vCPUs (AMD EPYC).", "rev-vdW-DF2 points that relax a cluster, with the search for lower states (first steps chosen on PET-OMat-S v1.0.0, corrected to them), in the DFT code (49 atoms): 38 s on one H100.", "r²SCAN+rVV10 single point of a clean slab, with the search for lower states, in the DFT code (48 atoms): 104 s on 16 vCPUs (AMD EPYC).", "r²SCAN+rVV10 states of a free atom in the DFT code (1 atoms): 89 s on 8 vCPUs (AMD EPYC).", "r²SCAN+rVV10 relaxation of a bulk metal in the DFT code (1 atoms): 10 s on 8 vCPUs (AMD EPYC).", "r²SCAN+rVV10 single point of a clean slab, for its band edges, in the DFT code (48 atoms): 10 s on one H200.", "PBEsol single point of a clean slab, with the search for lower states, in the DFT code (48 atoms): 49 s on 16 vCPUs (AMD EPYC).", "PBEsol states of a free atom in the DFT code (1 atoms): 28 s on 8 vCPUs (AMD EPYC).", "PBEsol relaxation of a bulk metal in the DFT code (1 atoms): 8 s on 8 vCPUs (AMD EPYC).", "rev-vdW-DF2 single point of a clean slab, with the search for lower states, in the DFT code (48 atoms): 61 s on 16 vCPUs (AMD EPYC).", "rev-vdW-DF2 states of a free atom in the DFT code (1 atoms): 267 s on 8 vCPUs (AMD EPYC).", "rev-vdW-DF2 relaxation of a bulk metal in the DFT code (1 atoms): 9 s on 8 vCPUs (AMD EPYC).", "HSE06+D3(BJ) single point of a clean slab, with the search for lower states, in the DFT code (48 atoms): 37 s on one H200.", "HSE06+D3(BJ) states of a free atom in the DFT code (1 atoms): 329 s on 8 vCPUs (AMD EPYC 9755).", "HSE06+D3(BJ) single point of a clean slab, for its band edges, in the DFT code (48 atoms): 12 s on one H200."]}